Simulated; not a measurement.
{"material": "P-3m1 La₂O₂S(01-11) on Pnma SrHfO₃(001)", "family": "junctions of semiconductors and insulators", "design": {"substrate": "SrHfO3", "film": "La2O2S", "fit": 1}, "method": "One abrupt interface between two stoichiometric slabs in vacuum, at 0 K, with the film strained to the substrate. Indices are on the axes of each space group's standard setting. Each crystal was relaxed beforehand in r²SCAN+rVV10 in VASP. The learned potential PET-MAD ranked its faces and endings, and with D3 chose the arrangement, and but for magnetic metals and some other magnets set the film's thinning and inner displacements and each slab's far face, which DFT holds as they are. r²SCAN+rVV10 in our DFT code (PAW, 480 eV, dipole correction) relaxed up to 6 Å on each side of the interface, and the same atoms of each slab alone, for up to three pairs of endings. The values are those of the pair with the highest work of separation less the cost of its two cuts, which is the potential's less what the bare slabs gain in DFT. Band edges are those of the unstrained bulk crystals in HSE06, plus any spin–orbit shift from r²SCAN in VASP, lined up by the atoms' potentials in each slab's middle, and followed to the interface along any field there.", "check_against_measurements": {"summary": "The valence offsets were compared with published measurements on 103 pairs, whatever face was measured, and the conduction offsets on 40, many of them derived from measured gaps. They were 0.91 and 0.93 eV off (root mean square). Half of the valence offsets were within 0.38 eV, but 19 missed by over 1 eV, and the worst by 3.9 eV. Sorted afterwards, those with a face that is said to be made neutral by a partly filled plane, or with a warning of a field, did no better than predicting no change, and those with a gap of over 6 eV were about 1.2 eV off. The work and the dipole are unchecked. About a fifth of the library was added after this comparison: most of its magnets, ordered alloys and semimetals, every crystal of over 24 atoms, and those with Pr, Nd or a noble gas.", "properties": {"valence offset": {"bar": "missed, with a mean error in a change of 0.92 eV, against a bar of 0.35 and 1.76 for predicting no change", "least_change_taken_as_resolved": "0.95 eV"}, "conduction offset": {"bar": "missed, with a mean error in a change of 0.70 eV, against a bar of 0.35 and 1.42 for predicting no change", "least_change_taken_as_resolved": "0.95 eV"}}}, "warnings": ["Nothing tests how far the two crystals would react in time, or whether this interface could be grown. Other faces, endings or oxygen contents can give very different values."], "caution": "Some of these results are doubtful; see the notes after them.", "substrate": {"formula": "SrHfO3", "space_group": "Pnma", "lattice_lengths_A": [5.779, 8.146, 5.761], "face": "(001)", "cells_in_the_ending": 1, "outer_planes_before_relaxing": "O, O at 0.4 Å, O at 1.2 Å, Sr₂Hf₂ at 1.6 Å (the cut goes through a plane of O₂, and leaves it partly filled, with O)", "on_the_relaxed_bare_face": "each element's outermost atom lies at a depth of 0.0 Å for O, 0.9 Å for Sr and 1.0 Å for Hf", "hse06_gap_eV": 5.74, "r2scan_rvv10_gap_without_spin_orbit_coupling_eV": 4.77, "spin_orbit_coupling_included": true, "bare_ionisation_energy_eV": 7.42, "bare_electron_affinity_eV": 1.68}, "film": {"formula": "La2O2S", "space_group": "P-3m1", "lattice_lengths_A": [4.042, 4.042, 6.931], "face": "(01-11)", "cells_in_the_ending": 1, "outer_planes_before_relaxing": "O, LaS at 0.8 Å, La at 1.1 Å, O at 1.8 Å", "on_the_relaxed_bare_face": "each element's outermost atom lies at a depth of 0.0 Å for O, 0.6 Å for La and 0.7 Å for S", "note": "The lattice lengths are the unstrained crystal's, and the bare levels the strained film's.", "hse06_gap_eV": 4.08, "r2scan_rvv10_gap_without_spin_orbit_coupling_eV": 3.34, "spin_orbit_coupling_included": true, "bare_ionisation_energy_eV": 5.76, "bare_electron_affinity_eV": 1.67}, "fit": "3 cells of La₂O₂S(01-11) on 2 of SrHfO₃(001), with [1-101] along [110], in 94.2 Å² and 230 atoms; the film is strained by +4.9% and −4.7% in the plane and +0.5% along its normal", "values": {"valence_offset_eV": 0.88, "conduction_offset_eV": -0.78, "work_of_separation_J_per_m2": 1.3, "shortest_distance_across_A": 2.03, "interface_dipole_eV": -0.79, "alignment": "straddling (type I), with the lower conduction edge in La₂O₂S and the higher valence edge in La₂O₂S"}, "standard_errors": {}, "definitions": {"valence_offset_eV": "The film's valence edge less the substrate's.", "conduction_offset_eV": "The film's conduction edge less the substrate's.", "work_of_separation_J_per_m2": "The energy to part the interface into two relaxed slabs, with the film still strained.", "shortest_distance_across_A": "The shortest distance between an atom of the substrate and one of the film.", "interface_dipole_eV": "How far joining raises the film's levels against the substrate's, from where a common vacuum level puts them."}, "search": ["the learned potential PET-MAD, with D3's dispersion, relaxed 30 placings of 2 pairs of endings, and has a work of separation of 1.34 J/m² for this one", "SrHfO₃ ends, before relaxing and in one cell of its face, in O, O at 0.4 Å, O at 1.2 Å, Sr₂Hf₂ at 1.6 Å (the cut goes through a plane of O₂, and leaves it partly filled, with O)", "La₂O₂S ends, before relaxing and in one cell of its face, in O, LaS at 0.8 Å, La at 1.1 Å, O at 1.8 Å"], "other_endings": ["in the same DFT with SrHfO₃ ending in O₂, O at 0.9 Å, Sr₂Hf₂ at 1.3 Å, O at 1.7 Å, which ranks 0.24 J/m² behind: valence offset +1.23 eV, conduction offset −0.43 eV, dipole −0.19 eV and work of separation 0.94 J/m², with a bare ionisation energy of 7.18 eV for SrHfO₃ and O–Hf nearest across (its joined cell's furthest atom, of O, moved 1.17 Å)"], "bonding": "shortest distance across 2.03 Å (O–Hf, the film's atom first); contacts within 1.17 times their covalent radii and 0.7 Å of both atoms' shortest: O–Hf 2.1 per nm² at 2.03–2.09 Å, La–O 5.3 per nm² at 2.28–2.82 Å, O–Sr 3.2 per nm² at 2.56–2.65 Å, S–Sr 1.1 per nm² at 3.24 Å, La–Hf 1.1 per nm² at 3.44 Å", "structure": {"cell_A": [[5.779, 8.146, 0.0], [-5.779, 8.146, 0.0], [0.0, 0.0, 51.2]], "symbols": "O O O Sr Hf Hf Sr O O O O O O Sr Hf Hf Sr O O O O O O Sr Hf Hf Sr O O O O O O Sr Hf Hf Sr O O O O O O Sr Hf Hf Sr O O O O O O Sr Hf Hf Sr O O O O O O Sr Hf Hf Sr O O O O O O Sr Hf Hf Sr O O O O O O Sr Hf Hf Sr O O O O O O Sr Hf Hf Sr O O O O O O Sr Hf Hf Sr O O O O O O Sr Hf Hf Sr O O O O O O Sr Hf Hf Sr O O O O O O Sr Hf Hf Sr O O O O La S La O O La S La O O La S La O O La S La O O La S La O O La S La O O La S La O O La S La O O La S La O O La S La O O La S La O O La S La O O La S La O O La S La O O La S La O O La S La O O La S La O O La S La O", "substrate_atoms": 140, "positions_from_the_learned_potential_A": [[-1.94, 8.2, 6.56], [1.87, 3.99, 6.68], [0.08, 6.12, 7.26], [-2.87, 10.21, 7.59], [5.47, 8.09, 7.6], [0.22, 4.11, 7.68], [2.81, 6.14, 7.49], [-0.09, 10.18, 7.76], [-1.69, 12.46, 8.78], [4.41, 7.78, 9.18], [1.13, 4.25, 9.4], [1.47, 7.96, 8.98], [-2.93, 10.18, 10.13], [-0.06, 14.29, 10.51], [-2.91, 8.15, 10.5], [-2.85, 12.22, 10.49], [0.11, 2.03, 10.49], [2.87, 6.1, 10.89], [-1.26, 11.93, 11.77], [-1.26, 8.44, 11.77], [1.63, 3.78, 12.13], [-4.15, 8.44, 12.13], [0.08, 6.11, 13.0], [-2.75, 10.18, 13.36], [0.0, 0.0, 13.39], [0.0, 4.07, 13.39], [2.75, 6.11, 13.42], [-0.08, 10.18, 13.78], [-1.63, 12.51, 14.65], [4.15, 7.85, 14.65], [1.26, 4.36, 15.01], [1.26, 7.85, 15.01], [-2.97, 10.18, 15.88], [-0.14, 14.26, 16.24], [-2.89, 8.15, 16.27], [-2.89, 12.22, 16.27], [0.14, 2.04, 16.3], [2.97, 6.11, 16.66], [-1.26, 11.93, 17.53], [-1.26, 8.44, 17.53], [1.63, 3.78, 17.89], [-4.15, 8.44, 17.89], [0.08, 6.11, 18.76], [-2.75, 10.18, 19.12], [0.0, 0.0, 19.15], [0.0, 4.07, 19.15], [2.75, 6.11, 19.18], [-0.08, 10.18, 19.54], [-1.63, 12.51, 20.41], [4.15, 7.85, 20.41], [1.29, 4.33, 20.79], [1.28, 7.83, 20.76], [-2.8, 10.19, 21.74], [-0.04, 14.3, 22.11], [-2.91, 8.13, 22.03], [-2.83, 12.27, 22.08], [0.13, 1.98, 22.05], [2.95, 6.15, 22.48], [-1.06, 12.14, 23.1], [-1.41, 7.97, 23.42], [1.67, 3.92, 23.73], [-4.31, 8.51, 23.43], [0.11, 6.08, 24.86], [-2.96, 10.29, 25.02], [-5.57, 8.17, 25.04], [-0.12, 4.03, 24.77], [2.89, 6.31, 25.17], [-0.49, 10.1, 24.89], [-1.74, 12.48, 25.86], [1.37, 8.37, 26.34], [3.83, 8.2, 6.56], [1.87, 12.14, 6.68], [0.08, 14.27, 7.26], [2.91, 10.21, 7.59], [-0.31, 8.09, 7.6], [0.22, 12.26, 7.68], [-2.97, 6.14, 7.49], [-0.09, 2.03, 7.76], [-1.69, 4.31, 8.78], [-1.37, 7.78, 9.18], [1.13, 12.4, 9.4], [-4.31, 7.96, 8.98], [2.85, 10.18, 10.13], [-0.06, 6.14, 10.51], [2.87, 8.15, 10.5], [-2.85, 4.07, 10.49], [0.11, 10.17, 10.49], [-2.9, 6.1, 10.89], [-1.26, 3.78, 11.77], [4.52, 8.44, 11.77], [1.63, 11.93, 12.13], [1.63, 8.44, 12.13], [0.08, 14.26, 13.0], [3.03, 10.18, 13.36], [0.0, 8.15, 13.39], [-0.0, 12.22, 13.39], [-3.03, 6.11, 13.42], [-0.08, 2.04, 13.78], [-1.63, 4.36, 14.65], [-1.63, 7.85, 14.65], [1.26, 12.51, 15.01], [-4.52, 7.85, 15.01], [2.81, 10.18, 15.88], [-0.14, 6.11, 16.24], [2.89, 8.15, 16.27], [2.89, 12.22, 16.27], [0.14, 10.18, 16.3], [-2.81, 6.11, 16.66], [-1.26, 3.78, 17.53], [4.52, 8.44, 17.53], [1.63, 11.93, 17.89], [1.63, 8.44, 17.89], [0.08, 14.26, 18.76], [3.03, 10.18, 19.12], [0.0, 8.15, 19.15], [-0.0, 12.22, 19.15], [-3.03, 6.11, 19.18], [-0.08, 2.04, 19.54], [-1.63, 4.36, 20.41], [-1.63, 7.85, 20.41], [1.23, 12.44, 20.8], [-4.49, 7.87, 20.71], [2.86, 10.17, 21.61], [-0.1, 6.1, 21.98], [2.94, 8.14, 22.03], [2.83, 12.19, 22.03], [0.05, 10.19, 22.05], [-3.0, 6.06, 22.37], [-1.19, 3.88, 23.18], [4.47, 8.41, 23.42], [1.77, 11.85, 23.78], [1.52, 8.49, 23.53], [0.33, 14.25, 24.67], [3.0, 10.02, 25.11], [0.11, 8.2, 24.81], [-0.01, 12.16, 24.9], [-2.9, 6.13, 24.9], [0.24, 2.12, 25.27], [-1.59, 3.91, 26.25], [-3.81, 8.13, 26.11], [0.57, 1.67, 44.64], [-3.28, 8.68, 44.06], [0.57, 14.33, 43.97], [0.57, 3.84, 43.65], [-3.28, 10.9, 42.86], [-3.28, 8.17, 41.74], [0.57, 15.13, 40.99], [0.57, 4.61, 40.78], [-3.28, 10.37, 40.57], [0.57, 1.06, 39.84], [0.57, 14.64, 38.61], [0.57, 5.33, 37.83], [-3.28, 11.1, 37.66], [-5.21, 8.72, 37.48], [-3.28, 7.55, 36.7], [0.57, 4.84, 35.47], [2.5, 3.67, 34.69], [0.57, 1.29, 34.52], [-3.28, 7.06, 34.34], [2.5, 5.9, 33.56], [-3.31, 11.34, 32.33], [0.54, 2.03, 31.55], [-3.28, 7.87, 31.37], [2.49, 5.38, 31.24], [0.53, 4.22, 30.41], [0.32, 1.6, 29.12], [-3.34, 8.59, 28.36], [-1.36, 6.35, 28.25], [0.53, 3.74, 28.14], [-3.35, 10.84, 27.56], [-1.36, 9.82, 44.64], [0.57, 8.68, 44.06], [-1.35, 6.19, 43.97], [-1.36, 11.98, 43.65], [0.57, 10.9, 42.86], [0.57, 8.17, 41.74], [-1.36, 6.99, 40.99], [-1.36, 12.75, 40.78], [0.57, 10.37, 40.57], [-1.35, 9.21, 39.84], [-1.35, 6.49, 38.61], [-1.35, 13.48, 37.83], [0.57, 11.1, 37.66], [-1.35, 8.72, 37.48], [0.57, 7.55, 36.7], [-1.35, 12.98, 35.47], [0.57, 11.82, 34.69], [-1.35, 9.44, 34.52], [0.57, 7.06, 34.34], [0.57, 14.04, 33.56], [0.6, 11.34, 32.34], [-1.34, 10.2, 31.52], [0.61, 7.82, 31.4], [0.56, 13.58, 31.25], [-1.36, 12.41, 30.52], [-1.16, 9.77, 29.11], [0.67, 8.44, 28.5], [2.43, 5.99, 28.33], [-1.31, 11.98, 28.08], [0.88, 11.68, 26.72], [2.5, 9.82, 44.64], [4.42, 8.68, 44.06], [2.5, 6.19, 43.97], [2.5, 11.98, 43.65], [-1.35, 2.75, 42.86], [4.42, 8.17, 41.74], [2.5, 6.99, 40.99], [2.5, 12.75, 40.78], [-1.35, 2.22, 40.57], [2.5, 9.21, 39.84], [2.5, 6.49, 38.61], [-3.28, 5.33, 37.83], [-1.35, 2.95, 37.66], [2.5, 8.72, 37.48], [4.43, 7.55, 36.7], [-3.28, 4.84, 35.47], [-1.35, 3.67, 34.69], [2.5, 9.44, 34.52], [4.43, 7.06, 34.34], [-1.35, 5.9, 33.56], [-1.35, 3.22, 32.35], [2.52, 10.24, 31.51], [4.38, 7.8, 31.44], [-1.34, 5.47, 31.23], [2.54, 12.47, 30.49], [2.6, 9.87, 29.04], [4.36, 8.25, 28.5], [0.61, 14.34, 28.45], [2.57, 12.19, 28.11], [4.35, 8.14, 26.24]], "relaxed_positions_A": [[-1.94, 8.2, 6.56], [1.87, 3.99, 6.68], [0.08, 6.12, 7.26], [-2.87, 10.21, 7.59], [5.47, 8.09, 7.6], [0.22, 4.11, 7.68], [2.81, 6.14, 7.49], [-0.09, 10.18, 7.76], [-1.69, 12.46, 8.78], [4.41, 7.78, 9.18], [1.13, 4.25, 9.4], [1.47, 7.96, 8.98], [-2.93, 10.18, 10.13], [-0.06, 14.29, 10.51], [-2.91, 8.15, 10.5], [-2.85, 12.22, 10.49], [0.11, 2.03, 10.49], [2.87, 6.1, 10.89], [-1.26, 11.93, 11.77], [-1.26, 8.44, 11.77], [1.63, 3.78, 12.13], [-4.15, 8.44, 12.13], [0.08, 6.11, 13.0], [-2.75, 10.18, 13.36], [0.0, 0.0, 13.39], [0.0, 4.07, 13.39], [2.75, 6.11, 13.42], [-0.08, 10.18, 13.78], [-1.63, 12.51, 14.65], [4.15, 7.85, 14.65], [1.26, 4.36, 15.01], [1.26, 7.85, 15.01], [-2.97, 10.18, 15.88], [-0.14, 14.26, 16.24], [-2.89, 8.15, 16.27], [-2.89, 12.22, 16.27], [0.14, 2.04, 16.3], [2.97, 6.11, 16.66], [-1.26, 11.93, 17.53], [-1.26, 8.44, 17.53], [1.63, 3.78, 17.89], [-4.15, 8.44, 17.89], [0.08, 6.11, 18.76], [-2.75, 10.18, 19.12], [0.0, 0.0, 19.15], [0.0, 4.07, 19.15], [2.75, 6.11, 19.18], [-0.08, 10.18, 19.54], [-1.63, 12.51, 20.41], [4.15, 7.85, 20.41], [1.29, 4.33, 20.79], [1.28, 7.83, 20.76], [-2.8, 10.19, 21.75], [-0.05, 14.3, 22.11], [-2.91, 8.13, 22.03], [-2.83, 12.28, 22.07], [0.14, 1.99, 22.04], [2.96, 6.15, 22.48], [-1.07, 12.13, 23.11], [-1.4, 7.99, 23.42], [1.65, 3.92, 23.71], [-4.32, 8.51, 23.43], [0.08, 6.08, 24.86], [-2.95, 10.29, 25.0], [-5.56, 8.17, 25.04], [-0.12, 4.04, 24.77], [2.93, 6.33, 25.16], [-0.48, 10.09, 24.9], [-1.76, 12.48, 25.85], [1.39, 8.37, 26.33], [3.83, 8.2, 6.56], [1.87, 12.14, 6.68], [0.08, 14.27, 7.26], [2.91, 10.21, 7.59], [-0.31, 8.09, 7.6], [0.22, 12.26, 7.68], [-2.97, 6.14, 7.49], [-0.09, 2.03, 7.76], [-1.69, 4.31, 8.78], [-1.37, 7.78, 9.18], [1.13, 12.4, 9.4], [-4.31, 7.96, 8.98], [2.85, 10.18, 10.13], [-0.06, 6.14, 10.51], [2.87, 8.15, 10.5], [-2.85, 4.07, 10.49], [0.11, 10.17, 10.49], [-2.9, 6.1, 10.89], [-1.26, 3.78, 11.77], [4.52, 8.44, 11.77], [1.63, 11.93, 12.13], [1.63, 8.44, 12.13], [0.08, 14.26, 13.0], [3.03, 10.18, 13.36], [0.0, 8.15, 13.39], [0.0, 12.22, 13.39], [-3.03, 6.11, 13.42], [-0.08, 2.04, 13.78], [-1.63, 4.36, 14.65], [-1.63, 7.85, 14.65], [1.26, 12.51, 15.01], [-4.52, 7.85, 15.01], [2.81, 10.18, 15.88], [-0.14, 6.11, 16.24], [2.89, 8.15, 16.27], [2.89, 12.22, 16.27], [0.14, 10.18, 16.3], [-2.81, 6.11, 16.66], [-1.26, 3.78, 17.53], [4.52, 8.44, 17.53], [1.63, 11.93, 17.89], [1.63, 8.44, 17.89], [0.08, 14.26, 18.76], [3.03, 10.18, 19.12], [0.0, 8.15, 19.15], [0.0, 12.22, 19.15], [-3.03, 6.11, 19.18], [-0.08, 2.04, 19.54], [-1.63, 4.36, 20.41], [-1.63, 7.85, 20.41], [1.23, 12.44, 20.8], [-4.49, 7.87, 20.71], [2.86, 10.17, 21.62], [-0.12, 6.1, 21.97], [2.94, 8.14, 22.02], [2.82, 12.19, 22.02], [0.04, 10.19, 22.06], [-2.99, 6.06, 22.38], [-1.2, 3.87, 23.21], [4.47, 8.42, 23.43], [1.76, 11.85, 23.78], [1.52, 8.49, 23.53], [0.32, 14.25, 24.67], [3.01, 10.01, 25.08], [0.11, 8.19, 24.81], [-0.02, 12.16, 24.91], [-2.89, 6.12, 24.9], [0.25, 2.13, 25.29], [-1.58, 3.91, 26.28], [-3.79, 8.11, 26.11], [0.56, 1.72, 44.67], [-3.29, 8.72, 44.1], [0.57, 14.38, 44.01], [0.56, 3.88, 43.69], [-3.29, 10.94, 42.9], [-3.29, 8.21, 41.78], [0.56, 15.18, 41.02], [0.56, 4.65, 40.82], [-3.29, 10.42, 40.61], [0.57, 1.11, 39.88], [0.57, 14.69, 38.65], [0.57, 5.38, 37.87], [-3.29, 11.14, 37.7], [-5.21, 8.76, 37.52], [-3.29, 7.6, 36.74], [0.57, 4.88, 35.51], [2.49, 3.72, 34.73], [0.57, 1.34, 34.56], [-3.29, 7.11, 34.38], [2.49, 5.94, 33.6], [-3.32, 11.35, 32.36], [0.53, 2.04, 31.58], [-3.29, 7.88, 31.4], [2.48, 5.39, 31.25], [0.52, 4.22, 30.42], [0.31, 1.59, 29.14], [-3.34, 8.59, 28.37], [-1.37, 6.35, 28.27], [0.53, 3.72, 28.14], [-3.35, 10.82, 27.56], [-1.36, 9.87, 44.67], [0.56, 8.72, 44.1], [-1.36, 6.23, 44.01], [-1.36, 12.03, 43.69], [0.56, 10.94, 42.9], [0.56, 8.21, 41.78], [-1.36, 7.03, 41.02], [-1.36, 12.8, 40.82], [0.56, 10.42, 40.61], [-1.36, 9.26, 39.88], [-1.36, 6.54, 38.65], [-1.36, 13.52, 37.87], [0.57, 11.14, 37.7], [-1.36, 8.76, 37.52], [0.57, 7.6, 36.74], [-1.36, 13.03, 35.51], [0.57, 11.87, 34.73], [-1.36, 9.49, 34.56], [0.57, 7.11, 34.38], [0.57, 14.09, 33.6], [0.59, 11.36, 32.36], [-1.34, 10.22, 31.55], [0.61, 7.84, 31.42], [0.56, 13.6, 31.27], [-1.37, 12.42, 30.53], [-1.16, 9.76, 29.12], [0.66, 8.44, 28.5], [2.42, 5.98, 28.33], [-1.33, 11.98, 28.07], [0.86, 11.68, 26.74], [2.49, 9.87, 44.67], [4.41, 8.72, 44.1], [2.49, 6.23, 44.01], [2.49, 12.03, 43.69], [-1.36, 2.8, 42.9], [4.42, 8.21, 41.78], [2.49, 7.03, 41.02], [2.49, 12.8, 40.82], [-1.36, 2.27, 40.61], [2.49, 9.26, 39.88], [2.49, 6.54, 38.65], [-3.29, 5.38, 37.87], [-1.36, 3.0, 37.7], [2.49, 8.76, 37.52], [4.42, 7.6, 36.74], [-3.29, 4.88, 35.51], [-1.36, 3.72, 34.73], [2.49, 9.49, 34.56], [4.42, 7.11, 34.38], [-1.36, 5.94, 33.6], [-1.36, 3.24, 32.38], [2.51, 10.25, 31.55], [4.38, 7.81, 31.45], [-1.35, 5.5, 31.25], [2.53, 12.47, 30.5], [2.59, 9.85, 29.08], [4.36, 8.25, 28.51], [0.6, 14.34, 28.46], [2.56, 12.18, 28.11], [4.37, 8.15, 26.25]], "largest_force_eV_per_A": 0.014}, "notes_on_the_results": {"warnings": ["SrHfO₃'s bare levels, and so the dipole, are those of its partly filled plane, and may be far from a real surface's. So may the line-up, where the crystals hardly bond.", "The joined cell has rearranged, moving an atom of O in La₂O₂S by 2.8 Å, and another search could end elsewhere.", "The crystals have begun to react or mix, and the values include that. These atoms have lost at least half of their shortest bonds to their own crystal, and are bonded to the other: 1 O of La₂O₂S (from La to Hf)."]}, "run_times": ["structure search with the learned potential PET-MAD and D3 (230 atoms): 622 s on 16 vCPUs (AMD EPYC).", "r²SCAN+rVV10 potentials and edges of a bulk crystal in our DFT code, 2 runs (5 to 20 atoms): 5 to 13 s each on 16 vCPUs (AMD EPYC).", "HSE06 band edges of a bulk crystal in our DFT code (20 atoms): 32 s on 60 vCPUs (AMD EPYC).", "HSE06 band edges of a bulk crystal in our DFT code (5 atoms): 8 s on 16 vCPUs (AMD EPYC).", "r²SCAN+rVV10 relaxation of a slab in our DFT code, 5 runs (90 to 230 atoms): 47 to 896 s each on 16 vCPUs (AMD EPYC).", "r²SCAN+rVV10 single point of a slab in our DFT code, 5 runs (90 to 230 atoms): 53 to 298 s each on 16 vCPUs (AMD EPYC, Intel Xeon)."]}